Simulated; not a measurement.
{"property": "how strain changes a point defect's energies", "host": "α-Al2O3", "formula": "Al2O3", "defect": "F on a site of O paired with F on a site of O", "symbol": "F_O–F_O", "method": "Plane-wave PAW DFT, in a supercell of 190 sites with one k-point away from Γ, Gaussian smearing of 0.01 eV and no symmetry, at 0 K and without vibrations, dispersion or spin–orbit coupling. Each charge starts from its own lowest site, structure and spin, which a search of many sites, rebonded shapes and random moves had found in r²SCAN and HSE06, without strain and with an older build. HSE06 relaxed the atoms to 0.005 eV/Å without strain, and to 0.01 at each strain of the series. DD-r²SCAN and r²SCAN each moved the atoms again, without strain. Each method has its own lattice and elastic constants, and its cutoff's middle is 510 eV in HSE06, 570 eV in DD-r²SCAN and 570 eV in r²SCAN. DD-r²SCAN is a dielectric-dependent global hybrid on r²SCAN, whose 32.2% of exact exchange is the inverse of r²SCAN's optical permittivity. G₀W₀ gives only the slope of the host's gap, on r²SCAN's orbitals and lattice and among 4×4×4 k-points. Each relaxed cell was searched for lower electronic states. A strained one starts from the unstrained structure and magnetic order, so another form may come lower under strain. Dipoles come from the stress less the perfect supercell's, averaged over the defect's own symmetry. Charged formation energies have Kumagai and Oba's correction, with r²SCAN's static permittivity and its slope in the strain. Their dipoles take the band edge's own slope, in place of the program's estimated offset.", "known_error": "Against measurements, and as a share of their mean size, HSE06 missed the volumes of 12 dopants in Si, Ge, GaAs and diamond by 20% on average, the pressure shifts of 16 levels in Si, Ge, GaAs and InP by 19%, and the traceless dipoles of 6 defects in Si and diamond by 26%, with every clear sign right. Most of those levels' shifts are largely the band's own. No other host was checked, and so no oxide or nitride.", "definitions": "Strain and stress are positive in tension. The conventional cell's a lies along x and its b in the plane of x and y, and tensors are listed as xx, yy, zz, yz, xz and xy. The elastic dipole is minus the formation energy's slope in the strain, with the atoms' chemical potentials fixed. The relaxation volume is that energy's slope in the pressure, where 1 Å³ is 6.24 meV/GPa. It's the crystal's change of volume at a fixed number of sites. An atom's listed neighbours are only its nearest, and may leave out bonds that are over about a tenth longer. A charged defect's values depend on where its electrons go, and have the Fermi level tied to the valence band's top unless they name the conduction band. Where a strain splits either edge, dipoles and slopes take its mean, while the series takes the highest valence state and the lowest conduction one. Under biaxial strain the crystal is a film on the named plane with a free face, and under uniaxial stress a bar along the named direction with free sides, both by linear elasticity. Slopes are for the printed orientation under each equivalent plane or direction. The series takes at each sign the one that lowers the energy most, as if the defect could turn. Each charge is oriented and turned by itself, so the difference of two charges' printed slopes needn't be a level's. The values hold only for the printed form and its copies under the host's symmetry. Any form on an unlike site or along an unlike bond wasn't strained, though it can lie close in energy and have slopes of the other sign.", "notes": ["At the charge +2: In the search this pair lay above its separated parts at every Fermi level, so it isn't bound, and would last only while they can't move.", "At a biaxial strain of +2% in HSE06, the charge -2 may have changed its form, as an atom moved 0.34 Å."], "host_crystal": {"space_group": "R-3c", "a_b_c_Å": {"HSE06": [4.753, 4.753, 12.98], "DD-r²SCAN": [4.719, 4.719, 12.89], "r²SCAN": [4.759, 4.759, 12.996]}, "volume_per_atom_Å3": {"HSE06": 8.46, "DD-r²SCAN": 8.29, "r²SCAN": 8.5}, "bulk_modulus_GPa": {"HSE06": 258, "DD-r²SCAN": 277, "r²SCAN": 255}, "elastic_constants_in_HSE06_GPa": {"C11": 500, "C12": 166, "C13": 121, "C14": 21, "C24": -21, "C33": 503, "C44": 150, "C56": 21, "C66": 167}, "band_gap_eV": {"HSE06": 8.17, "DD-r²SCAN": 10.51, "r²SCAN": 7.15}, "gap_under_pressure_meV_per_GPa": {"HSE06": 51.3, "DD-r²SCAN": 50.2, "r²SCAN": 49.6, "G₀W₀": 56.8}, "dipole_to_add_per_unit_charge_for_the_conduction_band_in_HSE06_eV": [17.6, 17.6, 5.3, 0.0, 0.0, 0.0]}, "states": [{"charge": 2, "net_spin_μB": 0, "structure_in_HSE06": {"point_group_within_0.1_Å": "1", "in_words": "One F has 2 Al at 1.90 to 1.95 Å and 2 Al at 2.18 to 2.20 Å, and lies on a site of O, which in the perfect crystal has 4 neighbours at a mean 1.91 Å. One F has 2 Al at 1.90 to 1.94 Å and 2 Al at 2.21 to 2.22 Å, and lies 0.16 Å from a site of O, which in the perfect crystal has 4 neighbours at a mean 1.91 Å.", "nearest_atoms_Å": ["F 1.17 -0.67 0.00", "F -1.17 0.67 0.00", "Al -0.45 -0.77 1.00", "Al -0.33 2.16 -0.93", "Al 2.02 -2.16 -0.94", "Al 2.02 0.79 1.39", "Al 2.04 0.77 -1.42", "Al -2.87 0.71 -1.41", "Al -2.90 0.71 1.40"]}, "Bader_charges_and_volumes_in_HSE06": "F -0.94 e and 10.6 Å³; F -0.94 e and 10.6 Å³; the perfect host's Al +2.59 e and 3.1 Å³; the perfect host's O -1.72 e and 12.0 Å³", "elastic_dipole_eV": {"HSE06": [1.7, 0.1, 17.6, -1.0, -1.3, 1.3], "DD-r²SCAN": [1.3, -0.4, 17.6, -1.0, -1.3, 1.4], "r²SCAN": [1.7, 0.0, 17.8, -1.0, -1.3, 1.3]}, "relaxation_volume_Å3": {"HSE06": 4.3, "DD-r²SCAN": 3.8, "r²SCAN": 4.3}, "relaxation_volume_with_the_Fermi_level_at_the_conduction_band_Å3": {"HSE06": 20.7, "DD-r²SCAN": 19.9, "r²SCAN": 20.2}, "slopes_of_the_formation_energy": {"meV_per_%_of_biaxial_strain": {"(0 0 1)": {"HSE06": 67, "DD-r²SCAN": 76, "r²SCAN": 67}}, "meV_per_%_of_strain_under_uniaxial_stress": {"[1 0 0]": {"HSE06": 11, "DD-r²SCAN": 14, "r²SCAN": 11}, "[0 1 0]": {"HSE06": 47, "DD-r²SCAN": 51, "r²SCAN": 47}, "[1 1 0]": {"HSE06": 13, "DD-r²SCAN": 16, "r²SCAN": 13}}}}, {"charge": 0, "net_spin_μB": 0, "structure_in_HSE06": {"point_group_within_0.1_Å": "2", "in_words": "One F has 2 Al at 1.74 to 1.82 Å, and lies 0.66 Å from a site of O, which in the perfect crystal has 4 neighbours at a mean 1.91 Å. A second has the same distances.", "nearest_atoms_Å": ["F 1.64 0.94 0.14", "F -1.64 -0.94 -0.14", "Al -3.00 -0.68 0.92", "Al 2.09 2.25 -0.92", "Al 1.98 -0.68 0.90", "Al -0.40 -2.04 -0.89"]}, "elastic_dipole_eV": {"HSE06": [22.9, 19.2, 9.8, -1.0, -1.8, 3.2], "DD-r²SCAN": [23.6, 19.2, 9.5, -0.9, -1.5, 3.8], "r²SCAN": [22.6, 18.6, 9.4, -0.9, -1.6, 3.5]}, "relaxation_volume_Å3": {"HSE06": 10.6, "DD-r²SCAN": 9.9, "r²SCAN": 10.4}, "slopes_of_the_formation_energy": {"meV_per_%_of_biaxial_strain": {"(0 0 1)": {"HSE06": -373, "DD-r²SCAN": -382, "r²SCAN": -368}}, "meV_per_%_of_strain_under_uniaxial_stress": {"[1 0 0], [1 1 0]": {"HSE06": -157, "DD-r²SCAN": -165, "r²SCAN": -157}, "[0 1 0]": {"HSE06": -79, "DD-r²SCAN": -75, "r²SCAN": -75}}}}, {"charge": -2, "net_spin_μB": 0, "structure_in_HSE06": {"point_group_within_0.1_Å": "1", "in_words": "One F lies between the sites, with 1 Al at 1.77 Å and 1 Al at 2.05 Å. One F has 1 Al at 1.78 Å, 1 Al at 2.12 Å and 1 F at 2.13 Å, and lies 0.83 Å from a site of O, which in the perfect crystal has 4 neighbours at a mean 1.91 Å. A site of O, which in the perfect crystal has 4 neighbours at a mean 1.91 Å, is empty, with 1 Al at 1.19 Å and 3 Al at 1.80 to 2.04 Å from its middle. The host's other largest moves are Al by 0.74 Å and O by 0.38 Å.", "nearest_atoms_Å": ["F 1.09 -0.42 -0.77", "F 0.70 1.15 0.62", "Al -1.38 -1.79 -0.16", "Al 1.32 -0.88 0.92", "Al 1.41 2.03 -0.75", "Al -1.18 0.50 1.33", "Al -3.48 -0.91 0.98", "Al -0.99 0.44 -1.31", "Al 1.34 -0.78 -2.77", "O -0.39 -0.85 -2.37"]}, "elastic_dipole_eV": {"HSE06": [34.2, 31.3, 8.3, -1.9, -5.6, 6.7], "DD-r²SCAN": [36.1, 31.9, 8.0, -2.4, -5.7, 7.7], "r²SCAN": [34.1, 31.2, 6.7, -2.3, -4.8, 7.4]}, "relaxation_volume_Å3": {"HSE06": 14.9, "DD-r²SCAN": 14.3, "r²SCAN": 14.7}, "relaxation_volume_with_the_Fermi_level_at_the_conduction_band_Å3": {"HSE06": -1.5, "DD-r²SCAN": -1.8, "r²SCAN": -1.2}, "slopes_of_the_formation_energy": {"meV_per_%_of_biaxial_strain": {"(0 0 1)": {"HSE06": -615, "DD-r²SCAN": -641, "r²SCAN": -622}}, "meV_per_%_of_strain_under_uniaxial_stress": {"[1 0 0]": {"HSE06": -238, "DD-r²SCAN": -258, "r²SCAN": -242}, "[0 1 0]": {"HSE06": -120, "DD-r²SCAN": -115, "r²SCAN": -118}, "[1 1 0]": {"HSE06": -289, "DD-r²SCAN": -305, "r²SCAN": -298}}}}], "levels": [{"transition": "(+2/0)", "notes": ["These charges' lowest forms are different centres, on unlike sites, along unlike axes or with their parts exchanged. So this level and its shifts hold only if the defect can move from one to the other."], "above_the_valence_band_eV": {"HSE06": 6.63, "DD-r²SCAN": 7.97, "r²SCAN": 5.88}, "growth_of_its_distance_from_the_valence_band_meV_per_GPa": {"HSE06": 20, "DD-r²SCAN": 19, "r²SCAN": 19}, "growth_of_its_distance_from_the_conduction_band_meV_per_GPa": {"HSE06": 31, "DD-r²SCAN": 31, "r²SCAN": 30}}, {"transition": "(0/-2)", "above_the_valence_band_eV": {"HSE06": 7.74, "DD-r²SCAN": 9.05, "r²SCAN": 6.94}, "growth_of_its_distance_from_the_valence_band_meV_per_GPa": {"HSE06": 14, "DD-r²SCAN": 14, "r²SCAN": 13}, "growth_of_its_distance_from_the_conduction_band_meV_per_GPa": {"HSE06": 38, "DD-r²SCAN": 37, "r²SCAN": 36}}], "agreement_of_the_methods": "Each of the defect's volumes and slopes has 3 methods. Of the 20 that aren't close to zero, they agree on every sign, and their range is a median 5% of the largest size. They agree on the order of the charges' volumes.", "series_in_HSE06": {"hydrostatic_pressure": {"volume_change_%": [-1.5, 0.0, 1.5], "pressure_GPa": [3.99, 0.0, -3.74], "band_gap_eV": [8.369, 8.17, 7.973], "charge_+2": {"change_in_formation_energy_meV": [103, 0, -104], "the_same_at_the_conduction_band_meV": [501, 0, -498], "mean_distance_from_F_to_its_2_nearest_Al_Å": [1.913, 1.924, 1.934]}, "charge_0": {"change_in_formation_energy_meV": [253, 0, -257], "mean_distance_from_F_to_its_2_nearest_Al_Å": [1.776, 1.78, 1.786]}, "charge_-2": {"change_in_formation_energy_meV": [348, 0, -357], "mean_distance_from_F_to_its_1_nearest_Al_Å": [1.768, 1.773, 1.769]}, "(+2/0)_between_different_centres_above_the_valence_band_eV": [6.706, 6.631, 6.554], "(0/-2)_above_the_valence_band_eV": [7.791, 7.743, 7.693]}, "biaxial_strain_on_(0 0 1)": {"strain_%": [-2.0, -1.0, 0.0, 1.0, 2.0], "stress_GPa": [-13.01, -6.29, 0.0, 5.88, 11.37], "volume_change_per_unit_strain": 1.52, "band_gap_eV": [8.594, 8.408, 8.17, 7.843, 7.519], "rise_of_the_valence_top_beyond_its_mean_slope_meV": [222, 88, 0, -2, -6], "charge_+2": {"change_in_formation_energy_meV": [295, 105, 0, 61, 109], "the_same_at_the_conduction_band_meV": [1143, 581, 0, -593, -1193], "mean_distance_from_F_to_its_2_nearest_Al_Å": [1.903, 1.913, 1.924, 1.934, 1.945]}, "charge_0": {"change_in_formation_energy_meV": [687, 359, 0, -383, -780], "mean_distance_from_F_to_its_2_nearest_Al_Å": [1.784, 1.781, 1.78, 1.785, 1.792]}, "charge_-2": {"change_in_formation_energy_meV": [605, 394, 0, -675, -1419], "mean_distance_from_F_to_its_1_nearest_Al_Å": [1.835, 1.798, 1.773, 1.754, 1.744]}, "(+2/0)_between_different_centres_above_the_valence_band_eV": [6.827, 6.758, 6.631, 6.409, 6.187], "(0/-2)_above_the_valence_band_eV": [7.702, 7.76, 7.743, 7.597, 7.423]}, "uniaxial_stress_along_[1 0 0]_unless_another_is_named": {"strain_%": [-1.0, 0.0, 1.0], "stress_GPa": [-4.3, 0.0, 4.23], "volume_change_per_unit_strain": 0.53, "band_gap_eV": [8.242, 8.17, 8.053], "rise_of_the_valence_top_beyond_its_mean_slope_meV": [40, 0, 0], "charge_+2": {"direction": ["[0 1 0]", null, "[1 0 0]"], "change_in_formation_energy_meV": [31, 0, 8], "the_same_at_the_conduction_band_meV": [175, 0, -226], "mean_distance_from_F_to_its_2_nearest_Al_Å": [1.915, 1.924, 1.924]}, "charge_0": {"direction": ["[0 1 0]", null, "[1 0 0]"], "change_in_formation_energy_meV": [72, 0, -163], "mean_distance_from_F_to_its_2_nearest_Al_Å": [1.776, 1.78, 1.781]}, "charge_-2": {"direction": ["[0 1 0]", null, "[1 1 0]"], "change_in_formation_energy_meV": [27, 0, -321], "mean_distance_from_F_to_its_1_nearest_Al_Å": [1.783, 1.773, 1.762]}, "(+2/0)_between_different_centres_above_the_valence_band_eV": [6.651, 6.631, 6.545], "(0/-2)_above_the_valence_band_eV": [7.72, 7.743, 7.664]}}, "run_times": ["HSE06 relaxation and search for lower states of the perfect supercell, in the DFT code (190 atoms): 35 s on one H200.", "HSE06 relaxation and search for lower states, in the DFT code, 3 runs (190 atoms): 23 to 30 s each on one H200.", "HSE06 relaxations and searches for lower states under strain of the perfect supercell, in the DFT code (190 atoms): 43 s on one H100.", "HSE06 relaxations and searches for lower states under strain of the perfect supercell, in the DFT code, 4 runs (190 atoms): 38 to 74 s each on one H200.", "HSE06 relaxations and searches for lower states under strain, in the DFT code, 3 runs (190 atoms): 144 to 179 s each on one H200.", "DD-r²SCAN relaxation and search for lower states of the perfect supercell, in the DFT code (190 atoms): 36 s on one H200.", "DD-r²SCAN relaxation and search for lower states, in the DFT code, 3 runs (190 atoms): 39 to 46 s each on one H200.", "r²SCAN relaxation and search for lower states of the perfect supercell, in the DFT code (190 atoms): 118 s on 8 vCPUs (AMD EPYC).", "r²SCAN relaxation and search for lower states, in the DFT code, 3 runs (190 atoms): 123 to 256 s each on 8 vCPUs (AMD EPYC)."]}